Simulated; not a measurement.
{"formula": "Y2HfSe5", "space_group": "Pnma", "property": "effective masses", "method": {"name": "r²SCAN without spin–orbit coupling or phonons, as the bare bands' conductivity masses, averaged over each edge's carriers at 300 K", "program": "The DFT code and BoltzTraP2 26.3.1", "known_error": "In our tests against HSE06 with spin–orbit coupling, r²SCAN's mean masses were 8% off for the electrons of 12 semiconductors and 13% off for the holes of nine, which were mostly too light."}, "notes": ["A carrier's mass is the harmonic mean over directions.", "The distance to the next band is the least at one k-point, among the states within 0.1 eV of the edge.", "The remaining notes are on the crystal's structure and ground state.", "The gap in r²SCAN is typically 20 to 30% too narrow, by our tests.", "With spin–orbit coupling a gap in r²SCAN is usually too narrow, so it needn't be nearer the real one than the gap without."], "caution": "The crystal's structure or ground state is in some doubt; see the notes after the results.", "structure": {"cell": {"a": 12.139, "b": 8.064, "c": 7.615}, "sites": [["Y", "8d", 0.1798, 0.0042, 0.0203], ["Hf", "4c", 0.4955, 0.25, 0.0767], ["Se", "4c", 0.2071, 0.25, 0.3097], ["Se", "4c", 0.3211, 0.25, 0.8304], ["Se", "4c", 0.4965, 0.25, 0.4474], ["Se", "8d", 0.0945, 0.0363, 0.66]], "relaxed_in": "r²SCAN", "starting_structure": "a guess, made by putting other elements into another crystal's structure, and relaxing or resizing it with learned potentials"}, "values": {"electron_mass_mₑ": 0.74, "electron_masses_by_direction_mₑ": {"along b": 0.48, "along c": 0.82, "along a": 1.3}, "electron_density_of_states_mass_mₑ": 0.75, "effective_density_of_conduction_states_at_300_K_per_cm3": 1.6e+19, "conduction_bottom_at": "Γ", "distance_to_the_next_conduction_band_eV": 0.26, "hole_mass_mₑ": 0.64, "hole_masses_by_direction_mₑ": {"along c": 0.46, "along b": 0.74, "along a": 0.86}, "hole_density_of_states_mass_mₑ": 0.63, "effective_density_of_valence_states_at_300_K_per_cm3": 1.3e+19, "valence_top_at": "Γ", "distance_to_the_next_valence_band_eV": 0.1}, "ground_state": {"method": "r²SCAN", "program": "dft", "energy_above_hull_meV_per_atom": 58, "magnetic_order": "none"}, "notes_on_the_results": {"notes": ["The remaining notes are on the crystal's structure and ground state.", "The ground state's band edges weren't searched for again with spin–orbit coupling, so its gap with that may be too wide."]}, "run_times": {"this_property": ["r²SCAN single point with band energies, 6 runs (32 atoms, 18 k-points): from 47 s (bands at 24 k-points) to 5.8 min (bands at 320 k-points) on 16 vCPUs (Intel Xeon), summing to 18 min.", "BoltzTraP2, band interpolation and Boltzmann transport (32 atoms, 6 bands, 474 irreducible k-points): 10 s on 4 vCPUs (AMD EPYC).", "Together these used 4.9 vCPU-hours."]}}